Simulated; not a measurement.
{"property": "how strain changes a point defect's energies", "host": "wurtzite GaN", "formula": "GaN", "defect": "Pd on a site of Ga", "symbol": "Pd_Ga", "method": "Plane-wave PAW DFT, in a supercell of 300 sites with one k-point at Γ, Gaussian smearing of 0.01 eV and no symmetry, at 0 K and without vibrations, dispersion or spin–orbit coupling. Each charge starts from its own lowest site, structure and spin, which a search of many sites, rebonded shapes and random moves had found in r²SCAN and HSE06, without strain. HSE06 relaxed the atoms to 0.005 eV/Å without strain, and to 0.01 at each strain of the series. DD-r²SCAN and r²SCAN each moved the atoms again, without strain. Each method has its own lattice and elastic constants, and its cutoff's middle is 510 eV in HSE06, 570 eV in DD-r²SCAN and 570 eV in r²SCAN. DD-r²SCAN is a dielectric-dependent global hybrid on r²SCAN, whose 18.4% of exact exchange is the inverse of r²SCAN's optical permittivity. G₀W₀ gives only the slope of the host's gap, on r²SCAN's orbitals and lattice and among 6×6×2 k-points, and warned that its gap or screening isn't converged. Each relaxed cell was searched for lower electronic states, with an open shell's net spin held. A strained one starts from the unstrained structure and magnetic order, so another form may come lower under strain. Dipoles come from the stress less the perfect supercell's, averaged over the defect's own symmetry. Charged formation energies have Kumagai and Oba's correction, with r²SCAN's static permittivity and its slope in the strain. Their dipoles take the band edge's own slope, in place of the program's estimated offset.", "known_error": "Against measurements, and as a share of their mean size, HSE06 missed the volumes of 12 dopants in Si, Ge, GaAs and diamond by 20% on average, the pressure shifts of 16 levels in Si, Ge, GaAs and InP by 19%, and the traceless dipoles of 6 defects in Si and diamond by 26%, with every clear sign right. Most of those levels' shifts are largely the band's own. No other host was checked, and so no oxide or nitride.", "definitions": "Strain and stress are positive in tension. The conventional cell's a lies along x and its b in the plane of x and y, and tensors are listed as xx, yy, zz, yz, xz and xy. The elastic dipole is minus the formation energy's slope in the strain, with the atoms' chemical potentials fixed. The relaxation volume is that energy's slope in the pressure, where 1 Å³ is 6.24 meV/GPa. It's the crystal's change of volume at a fixed number of sites. An atom's listed neighbours are only its nearest, and may leave out bonds that are over about a tenth longer. A charged defect's values depend on where its electrons go, and have the Fermi level tied to the valence band's top unless they name the conduction band. Where a strain splits either edge, dipoles and slopes take its mean, while the series takes the highest valence state and the lowest conduction one. Under biaxial strain the crystal is a film on the named plane with a free face, and under uniaxial stress a bar along the named direction with free sides, both by linear elasticity. Planes or directions that are alike in HSE06 are listed apart where another method tells them apart. They may be alike only by chance. Otherwise that method's state has less symmetry, or a slight distortion was averaged away in HSE06, and then which of them is singled out is arbitrary. Slopes are for the printed orientation under each equivalent plane or direction. The series takes at each sign the one that lowers the energy most, as if the defect could turn. Each charge is oriented and turned by itself, so the difference of two charges' printed slopes needn't be a level's. The values hold only for the printed form and its copies under the host's symmetry. Any form on an unlike site or along an unlike bond (basal instead of along c, or the reverse) wasn't strained, though it can lie close in energy and have slopes of the other sign.", "notes": ["By the search it can also take the charge -2, at which it wasn't strained.", "In DD-r²SCAN and r²SCAN the dipole of the charge -1 has other axes than in HSE06, so that state has turned or taken another distortion.", "At a biaxial strain of -2% in HSE06, the charge -1 may have changed its form, as an atom moved 0.21 Å and its energy is 115 meV lower than the stresses account for.", "At some strains the program doubted the state or energy of the charge -1 (changed_orbitals)."], "host_crystal": {"space_group": "P6_3mc", "a_b_c_Å": {"HSE06": [3.185, 3.185, 5.178], "DD-r²SCAN": [3.171, 3.171, 5.157], "r²SCAN": [3.184, 3.184, 5.184]}, "volume_per_atom_Å3": {"HSE06": 11.37, "DD-r²SCAN": 11.23, "r²SCAN": 11.38}, "bulk_modulus_GPa": {"HSE06": 199, "DD-r²SCAN": 209, "r²SCAN": 196}, "elastic_constants_in_HSE06_GPa": {"C11": 368, "C12": 134, "C13": 96, "C33": 402, "C44": 101, "C66": 117}, "band_gap_eV": {"HSE06": 3.22, "DD-r²SCAN": 3.81, "r²SCAN": 2.37}, "gap_under_pressure_meV_per_GPa": {"HSE06": 38.6, "DD-r²SCAN": 37.6, "r²SCAN": 35.7, "G₀W₀": 46.2}, "dipole_to_add_per_unit_charge_for_the_conduction_band_in_HSE06_eV": [5.9, 5.9, 11.2, 0.0, 0.0, 0.0]}, "states": [{"charge": 1, "net_spin_μB": 2, "structure_in_HSE06": {"point_group_within_0.04_Å": "3m", "in_words": "One Pd has 4 N at 1.97 to 2.06 Å, and lies on a site of Ga, which in the perfect crystal has 4 neighbours at a mean 1.95 Å. The largest moments, in μB, are 0.79 on Pd, 0.30 on N, 0.30 on N and 0.30 on N.", "nearest_atoms_Å": ["Pd 0.00 0.00 0.00", "N 0.00 0.00 1.97", "N 1.70 -0.98 -0.60", "N 0.00 1.97 -0.60", "N -1.70 -0.98 -0.60"]}, "Bader_charges_and_volumes_in_HSE06": "Pd +0.90 e and 14.8 Å³; the perfect host's Ga +1.69 e and 9.1 Å³; the perfect host's N -1.69 e and 13.7 Å³", "elastic_dipole_eV": {"HSE06": [9.0, 9.0, -0.6, 0.0, 0.0, 0.0], "DD-r²SCAN": [9.6, 9.6, -0.3, 0.0, 0.0, 0.0], "r²SCAN": [9.4, 9.4, 0.2, 0.0, 0.0, 0.0]}, "relaxation_volume_Å3": {"HSE06": 4.7, "DD-r²SCAN": 4.8, "r²SCAN": 5.1}, "relaxation_volume_with_the_Fermi_level_at_the_conduction_band_Å3": {"HSE06": 10.8, "DD-r²SCAN": 10.8, "r²SCAN": 10.9}, "slopes_of_the_formation_energy": {"meV_per_%_of_biaxial_strain": {"(0 0 1)": {"HSE06": -183, "DD-r²SCAN": -193, "r²SCAN": -187}}, "meV_per_%_of_strain_under_uniaxial_stress": {"[1 0 0], [1 1 0], [0 1 0]": {"HSE06": -62, "DD-r²SCAN": -65, "r²SCAN": -63}}}}, {"charge": 0, "net_spin_μB": 3, "structure_in_HSE06": {"point_group_within_0.04_Å": "3m", "in_words": "One Pd has 4 N at 2.09 Å, and lies on a site of Ga, which in the perfect crystal has 4 neighbours at a mean 1.95 Å. The largest moments, in μB, are 1.43 on Pd, 0.29 on N, 0.29 on N and 0.29 on N.", "nearest_atoms_Å": ["Pd 0.00 0.00 0.00", "N 0.00 0.00 2.09", "N 1.71 -0.99 -0.68", "N 0.00 1.97 -0.68", "N -1.71 -0.99 -0.68"]}, "Bader_charges_and_volumes_in_HSE06": "Pd +0.82 e and 15.4 Å³", "elastic_dipole_eV": {"HSE06": [6.4, 6.4, 6.8, 0.0, 0.0, 0.0], "DD-r²SCAN": [7.0, 7.0, 7.2, 0.0, 0.0, 0.0], "r²SCAN": [6.6, 6.6, 7.0, 0.0, 0.0, 0.0]}, "relaxation_volume_Å3": {"HSE06": 5.3, "DD-r²SCAN": 5.4, "r²SCAN": 5.5}, "slopes_of_the_formation_energy": {"meV_per_%_of_biaxial_strain": {"(0 0 1)": {"HSE06": -96, "DD-r²SCAN": -104, "r²SCAN": -99}}, "meV_per_%_of_strain_under_uniaxial_stress": {"[1 0 0], [1 1 0], [0 1 0]": {"HSE06": -33, "DD-r²SCAN": -35, "r²SCAN": -33}}}}, {"charge": -1, "net_spin_μB": 2, "structure_in_HSE06": {"point_group_within_0.04_Å": "m", "in_words": "One Pd has 4 N at 2.14 to 2.16 Å, and lies on a site of Ga, which in the perfect crystal has 4 neighbours at a mean 1.95 Å. The largest moments, in μB, are 1.18 on Pd, 0.20 on N, 0.18 on N and 0.10 on N.", "nearest_atoms_Å": ["Pd 0.00 0.00 0.00", "N -0.05 -0.03 2.14", "N -1.76 -1.02 -0.64", "N 1.73 -1.11 -0.66", "N -0.10 2.05 -0.66"]}, "Bader_charges_and_volumes_in_HSE06": "Pd +0.65 e and 16.3 Å³", "elastic_dipole_eV": {"HSE06": [6.9, 9.6, 8.0, 0.1, 0.1, -2.3], "DD-r²SCAN": [9.6, 7.7, 9.1, 0.4, -0.6, -1.7], "r²SCAN": [8.6, 6.7, 8.6, 0.4, -0.6, -1.7]}, "relaxation_volume_Å3": {"HSE06": 6.6, "DD-r²SCAN": 6.7, "r²SCAN": 6.5}, "relaxation_volume_with_the_Fermi_level_at_the_conduction_band_Å3": {"HSE06": 0.4, "DD-r²SCAN": 0.7, "r²SCAN": 0.8}, "slopes_of_the_formation_energy": {"meV_per_%_of_biaxial_strain": {"(0 0 1)": {"HSE06": -127, "DD-r²SCAN": -129, "r²SCAN": -113}}, "meV_per_%_of_strain_under_uniaxial_stress": {"[1 0 0]": {"HSE06": -25, "DD-r²SCAN": -56, "r²SCAN": -51}, "[1 1 0]": {"HSE06": -25, "DD-r²SCAN": -18, "r²SCAN": -13}, "[0 1 0]": {"HSE06": -79, "DD-r²SCAN": -56, "r²SCAN": -51}}}}], "levels": [{"transition": "(+1/0)", "above_the_valence_band_eV": {"HSE06": 0.57, "DD-r²SCAN": 0.71, "r²SCAN": 0.26}, "growth_of_its_distance_from_the_valence_band_meV_per_GPa": {"HSE06": 4, "DD-r²SCAN": 4, "r²SCAN": 2}, "growth_of_its_distance_from_the_conduction_band_meV_per_GPa": {"HSE06": 35, "DD-r²SCAN": 34, "r²SCAN": 34}}, {"transition": "(0/-1)", "above_the_valence_band_eV": {"HSE06": 2.07, "DD-r²SCAN": 2.31, "r²SCAN": 1.71}, "growth_of_its_distance_from_the_valence_band_meV_per_GPa": {"HSE06": 8, "DD-r²SCAN": 8, "r²SCAN": 6}, "growth_of_its_distance_from_the_conduction_band_meV_per_GPa": {"HSE06": 30, "DD-r²SCAN": 29, "r²SCAN": 29}}], "agreement_of_the_methods": "Each of the defect's volumes and slopes has 3 methods. Of the 16 that aren't close to zero, they agree on every sign, and their range is a median 7% of the largest size. They agree on the order of the charges' volumes.", "series_in_HSE06": {"hydrostatic_pressure": {"volume_change_%": [-1.5, 0.0, 1.5], "pressure_GPa": [3.09, 0.0, -2.88], "band_gap_eV": [3.341, 3.225, 3.11], "charge_+1": {"change_in_formation_energy_meV": [88, 0, -85], "the_same_at_the_conduction_band_meV": [204, 0, -200], "mean_distance_from_Pd_to_its_4_nearest_N_Å": [2.026, 2.036, 2.045]}, "charge_0": {"change_in_formation_energy_meV": [100, 0, -97], "mean_distance_from_Pd_to_its_4_nearest_N_Å": [2.078, 2.089, 2.099]}, "charge_-1": {"change_in_formation_energy_meV": [124, 0, -121], "mean_distance_from_Pd_to_its_4_nearest_N_Å": [2.137, 2.148, 2.159]}, "(+1/0)_above_the_valence_band_eV": [0.584, 0.572, 0.561], "(0/-1)_above_the_valence_band_eV": [2.095, 2.071, 2.046]}, "biaxial_strain_on_(0 0 1)": {"strain_%": [-2.0, -1.0, 0.0, 1.0, 2.0], "stress_GPa": [-9.77, -4.71, 0.0, 4.37, 8.4], "volume_change_per_unit_strain": 1.52, "band_gap_eV": [3.321, 3.282, 3.225, 3.094, 2.944], "rise_of_the_valence_top_beyond_its_mean_slope_meV": [15, 4, 0, 62, 137], "charge_+1": {"change_in_formation_energy_meV": [370, 184, 0, -124, -239], "the_same_at_the_conduction_band_meV": [466, 242, 0, -255, -520], "mean_distance_from_Pd_to_its_4_nearest_N_Å": [2.016, 2.025, 2.036, 2.046, 2.058]}, "charge_0": {"change_in_formation_energy_meV": [182, 94, 0, -98, -198], "mean_distance_from_Pd_to_its_4_nearest_N_Å": [2.067, 2.077, 2.089, 2.1, 2.112]}, "charge_-1": {"change_in_formation_energy_meV": [60, 120, 0, -190, -395], "mean_distance_from_Pd_to_its_4_nearest_N_Å": [2.122, 2.136, 2.148, 2.16, 2.173]}, "(+1/0)_above_the_valence_band_eV": [0.384, 0.482, 0.572, 0.598, 0.613], "(0/-1)_above_the_valence_band_eV": [1.948, 2.097, 2.071, 1.978, 1.873]}, "uniaxial_stress_along_[1 0 0]_unless_another_is_named": {"strain_%": [-1.0, 0.0, 1.0], "stress_GPa": [-3.15, 0.0, 3.02], "volume_change_per_unit_strain": 0.52, "band_gap_eV": [3.206, 3.225, 3.166], "rise_of_the_valence_top_beyond_its_mean_slope_meV": [39, 0, 36], "charge_+1": {"change_in_formation_energy_meV": [97, 0, -30], "the_same_at_the_conduction_band_meV": [78, 0, -89], "mean_distance_from_Pd_to_its_4_nearest_N_Å": [2.032, 2.036, 2.039]}, "charge_0": {"change_in_formation_energy_meV": [31, 0, -34], "mean_distance_from_Pd_to_its_4_nearest_N_Å": [2.085, 2.089, 2.092]}, "charge_-1": {"direction": ["[1 0 0]", null, "[0 1 0]"], "change_in_formation_energy_meV": [-32, 0, -117], "mean_distance_from_Pd_to_its_4_nearest_N_Å": [2.144, 2.148, 2.151]}, "(+1/0)_above_the_valence_band_eV": [0.506, 0.572, 0.568], "(0/-1)_above_the_valence_band_eV": [2.007, 2.071, 1.988]}}, "run_times": ["HSE06 relaxation and search for lower states of the perfect supercell, in the DFT code (300 atoms): 44 s on one H100.", "HSE06 relaxation and search for lower states, in the DFT code, 3 runs (300 atoms): 983 to 2,425 s each on 32 vCPUs (AMD EPYC, Intel Xeon).", "HSE06 relaxations and searches for lower states under strain of the perfect supercell, in the DFT code, 4 runs (300 atoms): 83 to 145 s each on one H200.", "HSE06 relaxations and searches for lower states under strain, in the DFT code, 3 runs (300 atoms): 332 to 689 s each on one H100.", "HSE06 relaxation and search for lower states, in the DFT code (300 atoms): 77 s on one H100.", "DD-r²SCAN relaxation and search for lower states of the perfect supercell, in the DFT code (300 atoms): 58 s on one H200.", "DD-r²SCAN relaxation and search for lower states, in the DFT code, 3 runs (300 atoms): 69 to 158 s each on one H100.", "r²SCAN relaxation and search for lower states of the perfect supercell, in the DFT code (300 atoms): 103 s on 32 vCPUs (AMD EPYC).", "r²SCAN relaxation and search for lower states, in the DFT code, 3 runs (300 atoms): 400 to 1,701 s each on 32 vCPUs (AMD EPYC, Intel Xeon)."]}